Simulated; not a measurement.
{"formula": "La6RuTe5", "space_group": "C2/m", "property": "magnetic ground state among collinear orders", "method": {"name": "r²SCAN+rVV10", "program": "dft", "known_error": "On metals with no moment on V to Ni or in an f shell in our tests, it told rightly whether a magnet has a net moment or is an antiferromagnet in 4 of 7, gave moments to 7 of 18 that have no magnetic order, and made weak magnets' moments several times too large. Its competing phases and elements may have used any of our builds. Put on one zero, their energies agreed within 0.13 meV per atom in nine of ten, but about one magnetic run in fifty ended in another state."}, "notes": ["The moments are spins alone, and a site's is that within a sphere whose radius is about 0.4 of its atom's shortest bond.", "A label such as La1 counts that element's sites, in the structure's order.", "The values with spin–orbit coupling rest on a further run, with no atom moved and the spins started along c. All the others leave it out."], "caution": "Some of these results are doubtful; see the notes after them.", "structure": {"cell": {"a": 7.93, "b": 13.63, "c": 7.855, "beta": 109.49}, "sites": [["La", "4i", 0.2184, 0, 0.7666], ["La", "8j", 0.2228, 0.1486, 0.2253], ["Ru", "2a", 0, 0, 0], ["Te", "2d", 0, 0.5, 0.5], ["Te", "4g", 0, 0.3351, 0], ["Te", "4h", 0, 0.18, 0.5]], "relaxed_in": "r²SCAN+rVV10", "starting_structure": "a guess, made by putting other elements into another crystal's structure, and relaxing or resizing it with learned potentials"}, "values": {"magnetic_order": "antiferromagnetic", "kind_of_order_is_decided_in_this_method": false, "net_moment_μB_per_formula_unit": 0.0, "site_moments_μB": {"La1": [0.14, -0.14], "La2": [0.11, -0.11], "Ru": [0.21, -0.21]}, "with_spin_orbit": {"sizes_of_spin_moments_μB": {"Ru": 0.21}}, "without_it_on_the_same_k_points": {"sizes_of_spin_moments_μB": {"Ru": 0.21}}, "list_of_orders": [{"order": "the ground state's order (spins opposed in none of the Ru–Ru pairs at 7.86 Å and all at 7.88 Å)", "energy_meV_per_magnetic_atom": -2.1}, {"order": "spins opposed in all of the Ru–Ru pairs at 7.86 Å and all at 7.88 Å", "energy_meV_per_magnetic_atom": -1.9}, {"order": "spins opposed in none of the Ru–Ru pairs at 7.86 Å and half at 7.88 Å", "energy_meV_per_magnetic_atom": -1.4}, {"order": "spins opposed in all of the Ru–Ru pairs at 7.86 Å and half at 7.88 Å", "energy_meV_per_magnetic_atom": -0.4}, {"order": "parallel spins", "energy_meV_per_magnetic_atom": 0}]}, "ground_state": {"method": "r²SCAN+rVV10", "program": "dft", "energy_above_hull_meV_per_atom": 0}, "notes_on_the_results": {"notes": ["By their coarse meshes of k-points, the list's energies can be several meV off.", "The magnetic order is undecided, since the lowest states are too close to rank with confidence. One of them has a net moment of 2.1 μB per formula unit, and the values are for another. Spins are opposed in all of the La2–Ru pairs at 2.88 Å and in all of the La1–Ru pairs at 2.91 Å. The pairs that Te bridges at over 140° are La–Te–La at 6.43 to 7.07 Å (165 to 180°), all parallel; La–Te–La at 6.50 Å (171 to 172°), 2/3 opposed; and La–Te–La at 6.73 Å (172°), all opposed. DFT often gives a metal weak moments that the real one lacks, so this one's may not be real.", "This is the lowest state found from seven collinear starts. The list's distances and energies, per La or Ru atom, are from rougher runs with fewer k-points, on the structure relaxed from parallel spins. With the two compared states relaxed and with the full k-points, this state lies 2.2 meV per La or Ru atom below parallel spins. The list leaves out further states, from 0.0 up."]}}